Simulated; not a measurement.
{"property": "segregation of a dopant, solute or vacancy to a planar fault", "host": "Si", "host_structure": "diamond-cubic", "fault": "extrinsic stacking fault on (1 1 1)", "guest": "As on a site of Si, neutral, with its carrier, as in a heavily doped crystal", "series": ["Guests on sites of Si at the extrinsic stacking fault on (1 1 1) in diamond-cubic Si"], "definition": "A segregation energy is that of the cell with the guest at a site, less that with it at the reference, 14.5 Å from the fault's middle. A negative one means that the fault binds the guest. The record is for this charge alone, which needn't be the stable one. The dopant's carrier stays in the cell, at 2.1×10²⁰ per cm³, so a shallow one stands for a heavily doped crystal, and not for a lone neutral dopant.", "method": "r²SCAN in VASP 6.6.1, with plane waves and PAW, in a fixed periodic cell of 240 sites, in which the faults lie 31 Å apart and the guest 13.3 Å from its images. The learned potential PET-MAD, which knows no charge, relaxed 24 starts, with the guest or its neighbours pushed off each site. r²SCAN relaxed every atom, from each ideal site, shaken and without symmetry. It took the PAW files Si and As, and our own optimiser moved the atoms. Any Bader charges are critic2's, on VASP's grid, and any moments are within the PAW spheres. The plane waves had a cutoff of 350 eV, with Gaussian smearing of 0.05 eV, and energies are taken to zero width. It was relaxed on 3×3×1 k-points, and its energy is on 5×5×2. Each final structure was run with and without spin, on the coarser mesh, unless it had closed shells and a gap of over 0.4 eV, and the lower state kept. HSE06 and PBEsol repeated the main sites as single points on r²SCAN's structures, at 350 and 350 eV. The structures were scaled by 0.999 for PBEsol, which brings the pure host to that functional's own volume. HSE06 began from r²SCAN's spin, at the one k-point (¼, ¼, ¼) and with a coarser grid for the orbitals, and its energies add r²SCAN's change from those to its own mesh and grid. There is no spin–orbit coupling, and no vibration or temperature. Neighbours are listed out to 2.87 Å, or to 1.22 times the nearest one's distance if that is more. The clean fault's and the perfect crystal's values are from smaller cells, with their own meshes and cutoffs.", "known_errors": "No segregation energy has been checked against a measurement. Wider or longer cells moved ten guests' energies by 0.003 eV (3%) on average, and at most by 0.019. A search with about three times the starts, and harder shakes, changed one of 32 cases drawn at random by over 0.01 eV: an interstitial H, by 0.08. None of those guests had a lone pair. Any checks and tests that are quoted were made in another program, our DFT code, on like cells. On 33 cases in semiconductors, the two programs' segregation energies differed on average by 0.005 eV (2%) in r²SCAN and 0.004 (2%) in HSE06, and at most by 0.04 of 1.5 eV.", "doubts": ["Some of these results are doubtful; see the notes after them."], "segregation_energy_on_the_site_nearest_the_fault's_middle_eV": {"r2SCAN": 0.007, "HSE06": 0.004, "PBEsol": 0.01}, "agreement": "Every method is within 0.01 of zero.", "lowest_site_near_the_fault": {"height_ang": -5.13, "segregation_energy_eV": {"r2SCAN": -0.011, "HSE06": -0.013, "PBEsol": -0.008}}, "sites": [{"height_ang": -1.18, "segregation_energy_eV": {"r2SCAN": 0.007, "HSE06": 0.004, "PBEsol": 0.01}, "r2SCAN": {"without_the_guest": {"stacking": "cubic", "neighbours_ang": "4 Si at 2.355"}, "neighbours_ang": "1 Si at 2.419, 3 Si at 2.427", "move_off_the_site_ang": 0.0, "bader_charge_e": -1.1, "segregation_on_the_coarser_mesh_eV": -0.006}}, {"height_ang": -1.96, "segregation_energy_eV": {"r2SCAN": 0.0, "HSE06": 0.0, "PBEsol": -0.005}, "r2SCAN": {"without_the_guest": {"stacking": "hexagonal", "neighbours_ang": "3 Si at 2.356, 1 Si at 2.374"}, "neighbours_ang": "3 Si at 2.424, 1 Si at 2.440", "move_off_the_site_ang": 0.0, "bader_charge_e": -1.1, "segregation_on_the_coarser_mesh_eV": -0.022}}, {"height_ang": -4.34, "segregation_energy_eV": {"r2SCAN": -0.004}, "r2SCAN": {"without_the_guest": {"stacking": "hexagonal", "neighbours_ang": "3 Si at 2.357, 1 Si at 2.374"}, "neighbours_ang": "3 Si at 2.425, 1 Si at 2.439", "move_off_the_site_ang": 0.0, "bader_charge_e": -1.1, "segregation_on_the_coarser_mesh_eV": -0.021}}, {"height_ang": -5.13, "segregation_energy_eV": {"r2SCAN": -0.011, "HSE06": -0.013, "PBEsol": -0.008}, "r2SCAN": {"without_the_guest": {"stacking": "cubic", "neighbours_ang": "4 Si at 2.356"}, "neighbours_ang": "4 Si at 2.427", "move_off_the_site_ang": 0.0, "bader_charge_e": -1.1, "segregation_on_the_coarser_mesh_eV": -0.02}}, {"height_ang": -13.76, "segregation_energy_eV": {"r2SCAN": 0.001}, "r2SCAN": {"without_the_guest": {"stacking": "cubic", "neighbours_ang": "4 Si at 2.355"}, "neighbours_ang": "4 Si at 2.426", "move_off_the_site_ang": 0.0, "bader_charge_e": -1.1, "segregation_on_the_coarser_mesh_eV": 0.003}}, {"height_ang": 14.54, "role": "the reference", "stands_at_eV": 0.0, "r2SCAN": {"without_the_guest": {"stacking": "cubic", "neighbours_ang": "4 Si at 2.355"}, "neighbours_ang": "4 Si at 2.426", "move_off_the_site_ang": 0.0, "bader_charge_e": -1.1}}], "relaxation_volume_at_the_reference_from_the_cell's_pressure_r2SCAN_ang3": 0.1, "clean_fault_r2SCAN": {"energy_mJ_per_m2": 42.3, "expansion_along_the_normal_ang": 0.036, "volume_for_each_site_ang3": 20.15}, "perfect_crystal_r2SCAN": {"space_group": "Fd-3m (227)", "unstrained_cell_to_which_the_indices_refer": {"a_ang": 5.44, "b_ang": 5.44, "c_ang": 5.44, "alpha": 90.0, "beta": 90.0, "gamma": 90.0}, "bulk_modulus_at_fixed_shape_and_sites_GPa": 98, "unstrained_gap_on_its_own_denser_mesh_eV": 0.78}, "structures_r2SCAN": {"about": "The atoms are those nearest the guest, in Å from it, with z along the fault's normal.", "cell_ang": [[11.54, -6.663, 0.0], [0.0, 13.325, 0.0], [0.0, 0.0, 31.444]], "at_a_height_of_-1.18_ang": ["As 0.000 0.000 0.000", "Si -0.001 0.000 2.419", "Si 1.983 -1.145 -0.805", "Si 0.000 2.290 -0.805", "Si -1.984 -1.145 -0.804", "Si 1.939 1.120 3.139", "Si 0.000 -2.240 3.139", "Si -1.940 1.120 3.140", "Si 3.859 0.013 0.012", "Si 1.918 -3.349 0.011", "Si -1.941 3.336 0.011", "Si 1.941 3.336 0.012", "Si -3.860 0.013 0.011", "Si -1.920 -3.349 0.011", "Si 1.926 -1.113 -3.171", "Si -1.927 -1.112 -3.171", "Si -0.001 2.224 -3.172", "Si -0.001 0.000 -3.944"], "at_the_reference": ["As 0.000 0.000 0.000", "Si 0.000 0.000 2.425", "Si 1.983 1.145 -0.804", "Si 0.000 -2.290 -0.804", "Si -1.983 1.145 -0.804", "Si 1.918 1.107 -3.155", "Si 0.000 -2.215 -3.155", "Si -1.918 1.107 -3.155", "Si 3.858 -0.013 0.013", "Si 1.939 -1.120 3.142", "Si 0.000 2.239 3.142", "Si 1.918 3.348 0.014", "Si -1.940 -1.119 3.142", "Si -1.941 -3.335 0.013", "Si 1.940 -3.335 0.013", "Si -3.859 -0.013 0.013", "Si -1.919 3.349 0.013"]}, "notes_on_the_results": {"doubts": ["In HSE06 a structure had a closed gap at its one k-point."]}, "run_times": ["r²SCAN relaxation of the perfect crystal, in VASP (2 atoms): 40 s on 16 vCPUs (AMD EPYC).", "r²SCAN relaxation of a fault, with single points of it and of the perfect crystal, in VASP (20 atoms): 206 s on 32 vCPUs (AMD EPYC).", "a search of a guest's sites and forms on the learned potential PET-MAD (240 atoms): 106 s on 16 vCPUs (AMD EPYC).", "r²SCAN runs of the wide cell without a guest, in VASP, 2 runs (240 atoms): 2,440 to 6,379 s each on 32 vCPUs (AMD EPYC).", "r²SCAN relaxation and single point of a guest at one site, in VASP, 6 runs (240 atoms): 9,250 to 17,284 s each on 32 vCPUs (AMD EPYC, Intel Xeon).", "HSE06 single points on r²SCAN's structures, in VASP, 4 runs (240 atoms): 1,800 to 2,651 s each on 32 vCPUs (AMD EPYC).", "PBEsol search for the perfect crystal's volume, in VASP (2 atoms): 10 s on 16 vCPUs (Intel Xeon).", "PBEsol single points on r²SCAN's structures, in VASP, 4 runs (240 atoms): 5,143 to 7,544 s each on 32 vCPUs (AMD EPYC)."]}